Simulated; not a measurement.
{"reaction": "BBr3 + SiH2Cl2 → BHBr2 + SiHBrCl2", "what": "Exchange of ligands in the gas: Br on B changes places with H on the Si of SiH2Cl2.", "about": "One reaction of two uncharged molecules in the gas. The first is a precursor for atomic layer or chemical vapour deposition, a fragment of one or the product of its earlier exchanges, and the other a co-reactant, etchant, by-product or radical that it may meet. Such reactions run where doses overlap, and are only analogues of those on a surface. The reaction was listed by rule, so the same pair may react faster in another way, and its molecules may never have been made. Each is taken as a monomer, though some, such as BH3 and many of Al's, dimerise. Formulas show which atoms are joined, and no multiple bonds.", "method": {"program": "PySCF 2.15.1, in Gaussian basis sets with density fitting. Elements beyond Kr have scalar-relativistic core potentials, and lighter ones no relativity.", "search": "The learned potential OrbMol-v2 searched each molecule's shapes, conformers and spins. It sought the path from random guesses with the bonds half made, and by drawing the free molecules together, and followed each saddle down on both sides. Isomers of one complex are taken to interconvert freely.", "structures": "The lowest few forms of each molecule and the lowest path's saddles were relaxed in ωB97X-D3(BJ), in def2-TZVP with def2-SVP on C and H. So were that path's intermediates, and the reactants' complex and the deepest one where the potential binds them by over 34 kJ/mol, in one whole spin. That functional also gave the harmonic vibrations (by finite differences), the dipoles, the Mayer bond orders and the Hirshfeld charges, whose free atoms are spherical, spin-restricted Hartree–Fock ones.", "energies": "Single points on those structures in def2-TZVPD, with no counterpoise correction. ωB97M-V is the main method, and each molecule has the spin that is lowest in it. Open shells are unrestricted, and so is a singlet saddle, pair's complex or molecule with a partly filled d shell, where ωB97X-D3(BJ) finds that lower. Those states were tested for stability only in that functional, from which the others start. The d⁰ molecules of Cr, Ru and Os were tested too, unless a doubt says otherwise, but are taken as open shells only where all four functionals prefer that by 8 kJ/mol or more, since exact exchange favours it. Other singlet molecules are restricted and untested. r²SCAN has no exact exchange, and usually puts barriers too low. Spin–orbit coupling is left out, but for the levels of free O, OH and halogen atoms, which are from separate first-order PBE0 runs in our DFT code.", "CCSD(T)": "On restricted Hartree–Fock orbitals with a frozen core, in def2-TZVPP, plus MP2's change on going to def2-QZVPP. It isn't extrapolated to a complete basis. Transition metals' outer s and p shells, and the d shells of Ga to Br and In to I, are correlated in these valence bases with no counterpoise correction, which overbinds their saddles and complexes (by up to 26 kJ/mol, or 39%, in a few tests in MP2).", "thermal_terms": "Ideal gases at 1 bar, of rigid rotors with unscaled harmonic vibrations, each in one conformer. The entropy of modes under about 100 cm⁻¹ is damped by Grimme's formula. All the methods share these terms.", "rates": "Transition-state theory from the free reactants over each saddle, with Eckart's tunnelling. That is in series with their meeting, as hard spheres 5 Å across, and with the products' parting, by detailed balance with such a meeting (or for a single product, with its falling apart at kT/h). They're forward rates, in the limit of high pressure, with any complex in a steady state. An error of 10 kJ/mol changes one eightfold at 300 °C. The shared entropies' error can be tenfold too, and isn't in the spread."}, "known_errors": ["Against measurements on small molecules, ωB97M-V missed three of our five marks. Its reaction enthalpies are off by 7 kJ/mol on average (8%) in 27 cases with no transition metal, which passed, and by 20 (24%) in 14 with one, which missed. Its 16 rates of abstraction are off threefold on average, which passed. Its 12 other rates are off twentyfold, and their changes between like cases by 106%, which missed. The worst are its only two of transition metals: Ti(NMe2)4 with NH3 is ten million times too slow, for no known reason, and Fe(CO)4 with H2, which changes spin, 20,000 times too fast. Its 20 activation energies are off by 7 kJ/mol (42%), which missed. In that order CCSD(T), which lacks that Ti case, is off by 6%, 16%, elevenfold, eightfold and 21%. Four more cases have no calculated rate. Nearly all the rates are of silanes and germanes, and none is of Mo, W, Ru, Rh or Ir, nor of an exchange between centres, a silylation, an addition to an oxo or a transfer of O.", "In 47 random cases with a rate, most of them small, a separate search from other random starts gave one over ten times higher in 1 (2%), by 300,000 times, and over ten times lower in 2.", "DFT refines only the potential's lowest saddle for a stage, unless that fails. "], "molecules": {"BBr3": {"spin": "singlet", "reacting_bonds": ["B–Br 1.89 Å, order 1.38"], "charges_e": ["B +0.09"], "dipole_D": 0.0, "symmetry_number": 6}, "SiH2Cl2": {"spin": "singlet", "reacting_bonds": ["Si–H 1.47 Å, order 0.94"], "charges_e": ["Si +0.35"], "dipole_D": 1.23, "symmetry_number": 2}, "BHBr2": {"spin": "singlet", "reacting_bonds": ["B–H 1.19 Å, order 0.99"], "charges_e": ["B +0.12"], "dipole_D": 0.44, "symmetry_number": 2}, "SiHBrCl2": {"spin": "singlet", "reacting_bonds": ["Si–Br 2.19 Å, order 1.21"], "charges_e": ["Si +0.33"], "dipole_D": 0.79, "symmetry_number": 1}}, "reaction_enthalpy_at_298_K_kJ_mol": {"ωB97M-V": -26.2, "PW6B95-D3(BJ)": -25.2, "PBE0-D3(BJ)": -24.0, "r²SCAN-D4": -23.9, "CCSD(T)": -23.6, "range": "2.6 kJ/mol, 11% of their mean size", "signs": "agree"}, "of_which_zero_point_kJ_mol": 2.5, "reaction_entropy_at_298_K_J_mol_K": 14.9, "ωB97M-V_reaction_free_energy_at_1_bar_kJ_mol": {"100 °C": -31.7, "200 °C": -33.2, "300 °C": -34.6, "400 °C": -36.1}, "paths": [{"whole_spin": "singlet", "tries": 192, "path": "The lowest found. A lower one may exist.", "stages": [{"saddle_between": "the reactants' complex and the products' complex, by descents in DFT", "imaginary_mode_cm-1": "121i", "enthalpy_over_the_free_reactants_at_298_K_kJ_mol": {"ωB97M-V": 80.5, "PW6B95-D3(BJ)": 72.5, "PBE0-D3(BJ)": 63.5, "r²SCAN-D4": 72.3, "CCSD(T)": 84.6, "range": "21.1 kJ/mol, 28% of their mean size", "signs": "agree"}, "of_which_zero_point_kJ_mol": 6.1, "entropy_at_298_K_J_mol_K": -169.1, "parting": ["B–Br 2.05 Å, order 0.90", "Si–H 1.66 Å, order 0.47"], "forming": ["B–H 1.28 Å, order 0.49", "Si–Br 2.56 Å, order 0.56"], "other_bonds_between_the_two": ["B–Si 2.52 Å, order 0.15"], "charge_on_the_first_reactants_atoms_e": -0.12, "structure_Å": "Br 0.00 0.00 0.00; B 1.16 -1.04 -1.15; Br 1.54 -2.89 -0.69; Br 2.85 -0.02 -1.69; Cl 0.40 -2.27 -4.41; Si 1.29 -0.61 -3.63; H 2.50 -0.51 -4.44; H 0.50 -1.10 -2.25; Cl 0.16 1.05 -3.79"}]}], "rates": {"°C": [100, 200, 300, 400], "log10_rate_constant_cm3_per_molecule_and_s": {"ωB97M-V": [-26.6, -24.2, -22.5, -21.4], "PW6B95-D3(BJ)": [-25.5, -23.3, -21.8, -20.8], "PBE0-D3(BJ)": [-24.2, -22.3, -21.0, -20.1], "r²SCAN-D4": [-25.5, -23.3, -21.8, -20.8], "CCSD(T)": [-27.2, -24.6, -22.9, -21.7], "range": [3.0, 2.3, 1.9, 1.6]}, "ωB97M-V_log10_chance_per_collision": [-17.0, -14.6, -13.1, -11.9], "ωB97M-V_limited_at_300_°C_by": "a saddle", "ωB97M-V_tunnelling_factor_at_the_highest_saddle": [1.0, 1.0, 1.0, 1.0]}, "run_times": ["search over shapes, conformers and spins, with the learned potential OrbMol-v2, 4 runs (4 to 5 atoms): 13 to 14 s each on 4 vCPUs (AMD EPYC, Intel Xeon).", "ωB97X-D3(BJ) relaxations and vibrations, and single points in four functionals, in PySCF, 2 runs (4 to 5 atoms): 123 to 130 s each on 8 vCPUs (AMD EPYC).", "ωB97X-D3(BJ) relaxations and vibrations, and single points in four functionals, in PySCF, 2 runs (4 to 5 atoms): 66 to 90 s each on 4 vCPUs (AMD EPYC).", "search for a reaction's path, with the learned potential OrbMol-v2, 2 runs (9 atoms): 158 to 414 s each on 16 vCPUs (AMD EPYC).", "ωB97X-D3(BJ) saddle search and vibrations, and single points in four functionals, in PySCF (9 atoms): 2,692 s on 8 vCPUs (AMD EPYC).", "CCSD(T) in a triple-zeta basis, and MP2 in that and a quadruple-zeta one, in PySCF (9 atoms): 1,304 s on 32 vCPUs (AMD EPYC).", "CCSD(T) in a triple-zeta basis, and MP2 in that and a quadruple-zeta one, in PySCF, 3 runs (4 to 5 atoms): 49 to 186 s each on 8 vCPUs (AMD EPYC, Intel Xeon).", "CCSD(T) in a triple-zeta basis, and MP2 in that and a quadruple-zeta one, in PySCF (5 atoms): 63 s on 4 vCPUs (AMD EPYC)."]}